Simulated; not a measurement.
{"material": "P6₃mc CdSe(10-10) on Ibam SiS₂(110)", "family": "junctions of semiconductors and insulators", "design": {"substrate": "SiS2", "film": "CdSe", "fit": 1}, "method": "One abrupt interface between two stoichiometric slabs in vacuum, at 0 K, with the film strained to the substrate. Each crystal was relaxed beforehand in r²SCAN+rVV10 in VASP. The learned potential PET-MAD ranked its faces and endings, and with D3 chose the arrangement, and but for a ferromagnet set the film's thinning and inner displacements and each slab's far face, which DFT holds as they are. r²SCAN+rVV10 in our DFT code (PAW, 480 eV, dipole correction) relaxed up to 6 Å on each side of the interface, and the same atoms of each slab alone, for up to three pairs of endings. The values are those of the pair with the highest work of separation less what its two cuts cost in the potential. Band edges are those of the unstrained bulk crystals in HSE06, plus any spin–orbit shift from r²SCAN in VASP, lined up by the atoms' potentials in each slab's middle, and followed to the interface along any field there.", "check_against_measurements": {"summary": "The valence offsets were compared with published measurements on 103 pairs, whatever face was measured, and the conduction offsets on 40, many of them derived from measured gaps. They were 0.91 and 0.93 eV off (root mean square). Half of the valence offsets were within 0.38 eV, but 19 missed by over 1 eV, and the worst by 3.9 eV. Sorted afterwards, those with a face that is said to be made neutral by a partly filled plane, or with a warning of a field, did no better than predicting no change, and those with a gap of over 6 eV were about 1.2 eV off. The work and the dipole are unchecked. About a fifth of the library was added after this comparison: most of its magnets, ordered alloys and semimetals, every crystal of over 24 atoms, and those with Pr, Nd or a noble gas.", "properties": {"valence offset": {"bar": "missed, with a mean error in a change of 0.92 eV, against a bar of 0.35 and 1.76 for predicting no change", "least_change_taken_as_resolved": "0.95 eV"}, "conduction offset": {"bar": "missed, with a mean error in a change of 0.70 eV, against a bar of 0.35 and 1.42 for predicting no change", "least_change_taken_as_resolved": "0.95 eV"}}}, "known_limit": "Our DFT code often warns that a k-mesh, which is shifted off Γ, lacks the crystal's symmetry. For 107 bulk crystals with that warning, the HSE06 gaps were within 0.1 eV of VASP's. Its effect on the slabs is untested.", "warnings": ["Nothing tests whether the two crystals would react, or whether this interface could be grown. Other faces, endings or oxygen contents can give very different values."], "substrate": {"formula": "SiS2", "space_group": "Ibam", "lattice_lengths_A": [5.58, 9.494, 5.525], "face": "(110)", "cells_in_the_ending": 1, "outer_planes_before_relaxing": "S, S at 1.1 Å, Si₂ at 1.6 Å, S at 2.0 Å", "hse06_gap_eV": 3.88, "spin_orbit_coupling_included": false, "bare_ionisation_energy_eV": 6.87, "bare_electron_affinity_eV": 2.99}, "film": {"formula": "CdSe", "space_group": "P6_3mc", "lattice_lengths_A": [4.328, 4.328, 7.049], "face": "(10-10)", "cells_in_the_ending": 1, "outer_planes_before_relaxing": "CdSe, CdSe at 1.2 Å", "hse06_gap_eV": 1.46, "spin_orbit_coupling_included": true, "bare_ionisation_energy_eV": 6.22, "bare_electron_affinity_eV": 4.76}, "fit": "5 cells of CdSe(10-10) on 5 of SiS₂(110), with [2-423] along [1-10], in 152.1 Å² and 240 atoms; the film is strained by +1.1% and −1.4% in the plane and +0.2% along its normal", "values": {"valence_offset_eV": 0.87, "conduction_offset_eV": -1.55, "work_of_separation_J_per_m2": 0.15, "shortest_distance_across_A": 3.21, "interface_dipole_eV": 0.22, "alignment": "straddling (type I), with the lower conduction edge in CdSe and the higher valence edge in CdSe"}, "standard_errors": {}, "definitions": {"valence_offset_eV": "The film's valence edge less the substrate's.", "conduction_offset_eV": "The film's conduction edge less the substrate's.", "work_of_separation_J_per_m2": "The energy to part the interface into two relaxed slabs, with the film still strained.", "shortest_distance_across_A": "The shortest distance between an atom of the substrate and one of the film.", "interface_dipole_eV": "How far joining raises the film's levels against the substrate's, from where a common vacuum level puts them."}, "search": ["the learned potential PET-MAD, with D3's dispersion, relaxed 32 placings, and has a work of separation of 0.16 J/m² for this one", "SiS₂ ends, before relaxing and in one cell of its face, in S, S at 1.1 Å, Si₂ at 1.6 Å, S at 2.0 Å", "CdSe ends, before relaxing and in one cell of its face, in CdSe, CdSe at 1.2 Å"], "other_endings": [], "bonding": "shortest distance across 3.21 Å (Se–S, the film's atom first); contacts within 1.17 times their covalent radii and 0.7 Å of both atoms' shortest: none", "structure": {"cell_A": [[0.0, 11.012, 0.0], [-13.811, -5.506, 0.0], [0.0, 0.0, 53.76]], "symbols": "S S Si Si S S S S Si Si S S S S Si Si S S S S Si Si S S S S Si Si S S S S Si Si S S S S Si Si S S S S Si Si S S S S Si Si S S S S Si Si S S S S Si Si S S S S Si Si S S S S Si Si S S S S Si Si S S S S Si Si S S S S Si Si S S S S Si Si S S S S Si Si S S S S Si Si S S S S Si Si S S Cd Se Cd Se Cd Se Cd Se Cd Se Cd Se Cd Se Cd Se Cd Se Cd Se Cd Se Cd Se Cd Se Cd Se Cd Se Cd Se Cd Se Cd Se Cd Se Cd Se Cd Se Cd Se Cd Se Cd Se Cd Se Cd Se Cd Se Cd Se Cd Se Cd Se Cd Se Cd Se Cd Se Cd Se Cd Se Cd Se Cd Se Cd Se Cd Se Cd Se Cd Se Cd Se Cd Se Cd Se Cd Se Cd Se Cd Se Cd Se Cd Se Cd Se Cd Se Cd Se Cd Se Cd Se Cd Se Cd Se Cd Se Cd Se Cd Se Cd Se", "substrate_atoms": 120, "positions_from_the_learned_potential_A": [[-11.05, 2.63, 6.58], [-8.29, 4.53, 7.82], [-12.43, 2.94, 8.18], [-9.67, 2.94, 8.18], [-8.29, 1.35, 8.52], [-11.05, 3.26, 9.77], [-8.29, 5.27, 11.46], [-8.29, 1.71, 12.6], [-6.91, 0.15, 13.03], [-9.67, 0.15, 13.03], [-11.05, 4.09, 13.47], [-11.05, 0.53, 14.61], [-8.29, 2.45, 16.27], [-11.05, 4.39, 17.41], [-9.67, 2.83, 17.84], [-12.43, 2.83, 17.84], [-11.05, 1.26, 18.28], [-8.29, 3.21, 19.42], [-11.09, 5.18, 21.22], [-10.94, 1.63, 22.7], [-9.55, 0.01, 22.87], [-6.82, -0.03, 22.5], [-8.17, 3.9, 22.99], [-7.97, 0.28, 24.26], [-5.53, 2.63, 6.58], [-2.77, 4.53, 7.82], [-6.91, 2.94, 8.18], [-4.15, 2.94, 8.18], [-2.76, 1.35, 8.52], [-5.53, 3.26, 9.77], [-2.76, 5.27, 11.46], [-2.76, 1.71, 12.6], [-1.38, 0.15, 13.03], [-4.14, 0.15, 13.03], [-5.52, 4.09, 13.47], [-5.52, 0.53, 14.61], [-2.76, 2.45, 16.27], [-5.52, 4.39, 17.41], [-4.14, 2.83, 17.84], [-6.91, 2.83, 17.84], [-5.52, 1.26, 18.28], [-2.76, 3.22, 19.42], [-5.41, 5.22, 21.04], [-5.48, 1.57, 22.03], [-4.07, 0.04, 22.49], [-1.31, 0.06, 22.83], [-2.71, 4.0, 23.14], [-2.89, 0.4, 24.22], [-8.29, -2.88, 6.58], [-5.53, -0.98, 7.82], [-9.67, -2.56, 8.18], [-6.91, -2.56, 8.18], [-5.53, 6.86, 8.52], [-8.29, -2.24, 9.77], [-5.52, -0.23, 11.46], [-5.52, 7.22, 12.6], [-4.14, 5.65, 13.03], [-6.91, 5.65, 13.03], [-8.29, -1.42, 13.47], [-8.29, 6.04, 14.61], [-5.52, 7.95, 16.27], [-8.29, -1.11, 17.41], [-6.91, -2.68, 17.84], [-9.67, -2.68, 17.84], [-8.29, 6.77, 18.28], [-5.53, 8.72, 19.42], [-8.39, -0.32, 21.1], [-8.26, 7.07, 22.27], [-6.83, 5.52, 22.6], [-4.07, 5.59, 22.67], [-5.4, -1.59, 22.82], [-5.5, 5.94, 24.2], [-0.0, 2.63, 6.58], [-11.05, -0.98, 7.82], [-1.38, 2.94, 8.18], [-12.43, -2.56, 8.18], [-11.05, -4.15, 8.52], [-0.0, 3.26, 9.77], [-11.05, -0.23, 11.46], [-11.05, -3.79, 12.6], [-9.67, 5.65, 13.03], [-12.43, 5.65, 13.03], [-13.81, -1.42, 13.47], [-13.81, -4.98, 14.61], [-11.05, -3.06, 16.27], [-13.81, -1.11, 17.41], [-12.43, -2.68, 17.84], [-1.38, 2.83, 17.84], [-13.81, -4.24, 18.28], [-11.05, -2.3, 19.43], [-13.64, -0.28, 21.31], [-13.7, -3.86, 22.68], [-12.36, 5.51, 22.91], [-9.6, 5.46, 22.71], [-10.94, -1.55, 23.32], [-10.86, 5.74, 24.41], [-2.76, 8.14, 6.58], [-0.0, 10.03, 7.82], [-4.14, 8.45, 8.18], [-1.39, 8.45, 8.18], [-0.0, 6.86, 8.52], [-2.77, 8.77, 9.77], [-13.81, 5.27, 11.46], [-13.81, 1.71, 12.6], [-12.43, 0.15, 13.03], [-1.38, 5.65, 13.03], [-2.76, 9.6, 13.47], [-2.76, 6.04, 14.61], [-13.81, 2.45, 16.27], [-2.76, 9.9, 17.41], [-1.38, 8.33, 17.84], [-4.14, 8.33, 17.84], [-2.76, 6.77, 18.28], [-13.81, 3.21, 19.43], [-2.5, -0.26, 21.08], [-2.65, 7.15, 22.35], [-1.3, 5.56, 22.8], [-12.32, 0.03, 22.96], [-13.79, 3.97, 23.28], [-13.8, 0.38, 24.47], [-0.34, 9.95, 46.33], [-12.29, 2.96, 47.18], [-10.42, 4.2, 45.82], [-8.27, 2.55, 45.7], [-2.09, 8.6, 43.18], [-0.0, 6.96, 43.27], [-11.79, 2.57, 41.98], [-9.7, 0.93, 41.98], [-0.74, 10.28, 39.48], [-12.46, 3.14, 39.48], [-10.4, 4.22, 38.22], [-8.32, 2.58, 38.23], [-2.12, 8.62, 35.73], [-0.03, 6.99, 35.73], [-11.79, 2.57, 34.47], [-9.7, 0.93, 34.47], [-0.74, 10.28, 31.97], [-12.46, 3.14, 31.97], [-10.35, 4.18, 30.8], [-8.28, 2.54, 30.69], [-2.13, 8.6, 28.25], [-0.05, 6.89, 28.3], [-11.56, 2.37, 27.65], [-9.72, 0.85, 26.89], [-11.39, -3.26, 46.33], [-9.53, 6.27, 47.18], [-7.66, 7.51, 45.82], [-5.5, 5.85, 45.7], [-13.14, -4.62, 43.18], [-11.05, 4.76, 43.27], [-9.02, 5.88, 41.98], [-6.94, 4.23, 41.98], [-11.79, -2.94, 39.48], [-9.7, 6.44, 39.48], [-7.64, 7.53, 38.22], [-5.56, 5.88, 38.23], [-13.17, -4.59, 35.73], [-11.08, 4.79, 35.73], [-9.02, 5.88, 34.47], [-6.94, 4.23, 34.47], [-11.79, -2.94, 31.97], [-9.7, 6.44, 31.97], [-7.61, 7.51, 30.73], [-5.53, 5.86, 30.67], [-13.13, -4.53, 28.28], [-11.01, 4.81, 28.32], [-8.65, 5.58, 27.56], [-6.81, 4.04, 26.79], [-3.1, 6.65, 46.33], [-1.24, 5.16, 47.18], [-13.18, 0.9, 45.82], [-11.03, -0.76, 45.7], [-4.85, 5.29, 43.18], [-2.76, 3.66, 43.27], [-0.74, 4.77, 41.98], [-12.47, -2.37, 41.98], [-3.5, 6.97, 39.48], [-1.41, 5.34, 39.48], [-13.17, 0.92, 38.22], [-11.08, -0.72, 38.23], [-4.89, 5.32, 35.73], [-2.8, 3.69, 35.73], [-0.74, 4.77, 34.47], [-12.47, -2.37, 34.47], [-3.5, 6.97, 31.97], [-1.41, 5.34, 31.97], [-13.12, 0.87, 30.79], [-11.05, -0.76, 30.7], [-4.9, 5.29, 28.1], [-2.73, 3.64, 28.14], [-0.36, 4.47, 27.37], [-12.27, -2.59, 26.76], [-5.86, 3.35, 46.33], [-4.0, 1.86, 47.18], [-2.13, 3.1, 45.82], [-13.79, -4.06, 45.7], [-7.61, 1.99, 43.18], [-5.53, 0.36, 43.27], [-3.5, 1.47, 41.98], [-1.42, -0.17, 41.98], [-6.27, 3.67, 39.48], [-4.18, 2.03, 39.48], [-2.12, 3.12, 38.22], [-0.04, 1.48, 38.23], [-7.65, 2.02, 35.73], [-5.56, 0.38, 35.73], [-3.5, 1.47, 34.47], [-1.42, -0.17, 34.47], [-6.27, 3.67, 31.97], [-4.18, 2.03, 31.97], [-2.14, 3.15, 30.69], [-0.05, 1.5, 30.76], [-7.72, 1.99, 28.13], [-5.51, 0.36, 28.17], [-3.07, 1.12, 27.54], [-1.11, -0.38, 26.97], [-8.62, 0.04, 46.33], [-6.77, -1.44, 47.18], [-4.89, -0.2, 45.82], [-2.74, 9.15, 45.7], [-10.37, -1.32, 43.18], [-8.29, -2.95, 43.27], [-6.26, -1.83, 41.98], [-4.18, 7.54, 41.98], [-9.03, 0.37, 39.48], [-6.94, -1.27, 39.48], [-4.88, -0.18, 38.22], [-2.8, 9.19, 38.23], [-10.41, -1.29, 35.73], [-8.32, -2.92, 35.73], [-6.26, -1.83, 34.47], [-4.18, 7.54, 34.47], [-9.03, 0.37, 31.97], [-6.94, -1.27, 31.97], [-4.9, -0.17, 30.71], [-2.81, 9.2, 30.75], [-10.47, -1.31, 28.14], [-8.27, -2.93, 28.2], [-5.87, -2.14, 27.51], [-3.95, 7.38, 26.83]], "relaxed_positions_A": [[-11.05, 2.63, 6.58], [-8.29, 4.53, 7.82], [-12.43, 2.94, 8.18], [-9.67, 2.94, 8.18], [-8.29, 1.35, 8.52], [-11.05, 3.26, 9.77], [-8.29, 5.27, 11.46], [-8.29, 1.71, 12.6], [-6.91, 0.15, 13.03], [-9.67, 0.15, 13.03], [-11.05, 4.09, 13.47], [-11.05, 0.53, 14.61], [-8.29, 2.45, 16.27], [-11.05, 4.39, 17.41], [-9.67, 2.83, 17.84], [-12.43, 2.83, 17.84], [-11.05, 1.26, 18.28], [-8.29, 3.21, 19.42], [-11.09, 5.17, 21.2], [-10.95, 1.62, 22.63], [-9.55, 0.01, 22.84], [-6.82, -0.03, 22.49], [-8.18, 3.9, 22.99], [-7.98, 0.29, 24.24], [-5.53, 2.63, 6.58], [-2.77, 4.53, 7.82], [-6.91, 2.94, 8.18], [-4.15, 2.94, 8.18], [-2.76, 1.35, 8.52], [-5.53, 3.26, 9.77], [-2.76, 5.27, 11.46], [-2.76, 1.71, 12.6], [-1.38, 0.15, 13.03], [-4.14, 0.15, 13.03], [-5.52, 4.09, 13.47], [-5.52, 0.53, 14.61], [-2.76, 2.45, 16.27], [-5.52, 4.39, 17.41], [-4.14, 2.83, 17.84], [-6.91, 2.83, 17.84], [-5.52, 1.26, 18.28], [-2.76, 3.22, 19.42], [-5.41, 5.21, 21.03], [-5.47, 1.56, 22.02], [-4.07, 0.03, 22.49], [-1.32, 0.06, 22.82], [-2.72, 4.01, 23.14], [-2.89, 0.4, 24.22], [-8.29, -2.88, 6.58], [-5.53, -0.98, 7.82], [-9.67, -2.56, 8.18], [-6.91, -2.56, 8.18], [-5.53, 6.86, 8.52], [-8.29, -2.24, 9.77], [-5.52, -0.23, 11.46], [-5.52, 7.22, 12.6], [-4.14, 5.65, 13.03], [-6.91, 5.65, 13.03], [-8.29, -1.42, 13.47], [-8.29, 6.04, 14.61], [-5.52, 7.95, 16.27], [-8.29, -1.11, 17.41], [-6.91, -2.68, 17.84], [-9.67, -2.68, 17.84], [-8.29, 6.77, 18.28], [-5.52, 8.72, 19.42], [-8.38, -0.34, 21.08], [-8.27, 7.07, 22.26], [-6.84, 5.52, 22.59], [-4.08, 5.59, 22.66], [-5.41, -1.59, 22.83], [-5.5, 5.94, 24.19], [-0.0, 2.63, 6.58], [-11.05, -0.98, 7.82], [-1.38, 2.94, 8.18], [-12.43, -2.56, 8.18], [-11.05, -4.15, 8.52], [-0.0, 3.26, 9.77], [-11.05, -0.23, 11.46], [-11.05, -3.79, 12.6], [-9.67, 5.65, 13.03], [-12.43, 5.65, 13.03], [-13.81, -1.42, 13.47], [-13.81, -4.98, 14.61], [-11.05, -3.06, 16.27], [-13.81, -1.11, 17.41], [-12.43, -2.68, 17.84], [-1.38, 2.83, 17.84], [-13.81, -4.24, 18.28], [-11.05, -2.3, 19.43], [-13.65, -0.3, 21.29], [-13.71, -3.87, 22.63], [-12.36, 5.5, 22.89], [-9.6, 5.46, 22.7], [-10.94, -1.55, 23.33], [-10.87, 5.74, 24.4], [-2.76, 8.14, 6.58], [-0.0, 10.03, 7.82], [-4.14, 8.45, 8.18], [-1.39, 8.45, 8.18], [-0.0, 6.86, 8.52], [-2.77, 8.77, 9.77], [-13.81, 5.27, 11.46], [-13.81, 1.71, 12.6], [-12.43, 0.15, 13.03], [-1.38, 5.65, 13.03], [-2.76, 9.6, 13.47], [-2.76, 6.04, 14.61], [-13.81, 2.45, 16.27], [-2.76, 9.9, 17.41], [-1.38, 8.33, 17.84], [-4.14, 8.33, 17.84], [-2.76, 6.77, 18.28], [-13.81, 3.2, 19.43], [-2.51, -0.27, 21.07], [-2.65, 7.15, 22.34], [-1.3, 5.56, 22.8], [-12.32, 0.02, 22.94], [-13.79, 3.96, 23.27], [-13.8, 0.39, 24.46], [-0.33, 9.95, 46.34], [-12.29, 2.96, 47.18], [-10.42, 4.2, 45.82], [-8.26, 2.54, 45.7], [-2.08, 8.59, 43.19], [0.0, 6.96, 43.27], [-11.78, 2.57, 41.98], [-9.7, 0.92, 41.99], [-0.74, 10.27, 39.49], [-12.46, 3.13, 39.49], [-10.4, 4.22, 38.23], [-8.32, 2.58, 38.23], [-2.12, 8.62, 35.73], [-0.03, 6.99, 35.73], [-11.78, 2.57, 34.47], [-9.7, 0.92, 34.47], [-0.74, 10.27, 31.98], [-12.46, 3.13, 31.97], [-10.35, 4.18, 30.8], [-8.28, 2.54, 30.69], [-2.13, 8.61, 28.25], [-0.06, 6.9, 28.31], [-11.56, 2.37, 27.68], [-9.72, 0.85, 26.88], [-11.38, -3.26, 46.34], [-9.53, 6.26, 47.18], [-7.65, 7.5, 45.82], [-5.5, 5.85, 45.7], [-13.13, -4.62, 43.19], [-11.05, 4.76, 43.27], [-9.02, 5.87, 41.98], [-6.94, 4.23, 41.99], [-11.79, -2.94, 39.49], [-9.7, 6.44, 39.49], [-7.64, 7.52, 38.23], [-5.56, 5.88, 38.23], [-13.17, -4.59, 35.73], [-11.08, 4.78, 35.73], [-9.02, 5.87, 34.47], [-6.94, 4.23, 34.47], [-11.79, -2.94, 31.98], [-9.7, 6.44, 31.97], [-7.61, 7.5, 30.74], [-5.53, 5.85, 30.67], [-13.13, -4.52, 28.27], [-11.02, 4.82, 28.32], [-8.64, 5.58, 27.57], [-6.8, 4.04, 26.79], [-3.1, 6.65, 46.34], [-1.24, 5.16, 47.18], [-13.18, 0.9, 45.82], [-11.02, -0.76, 45.7], [-4.85, 5.29, 43.19], [-2.76, 3.65, 43.27], [-0.73, 4.77, 41.98], [-12.46, -2.38, 41.99], [-3.5, 6.97, 39.49], [-1.41, 5.33, 39.49], [-13.16, 0.92, 38.23], [-11.08, -0.73, 38.23], [-4.88, 5.32, 35.73], [-2.79, 3.68, 35.73], [-0.73, 4.77, 34.47], [-12.46, -2.38, 34.47], [-3.5, 6.97, 31.98], [-1.41, 5.33, 31.97], [-13.12, 0.87, 30.79], [-11.04, -0.77, 30.7], [-4.9, 5.3, 28.1], [-2.74, 3.64, 28.15], [-0.36, 4.46, 27.41], [-12.28, -2.59, 26.74], [-5.86, 3.34, 46.34], [-4.0, 1.86, 47.18], [-2.13, 3.1, 45.82], [-13.79, -4.07, 45.7], [-7.61, 1.98, 43.19], [-5.52, 0.35, 43.27], [-3.5, 1.47, 41.98], [-1.41, -0.18, 41.99], [-6.26, 3.67, 39.49], [-4.17, 2.03, 39.49], [-2.11, 3.12, 38.23], [-0.03, 1.48, 38.23], [-7.64, 2.01, 35.73], [-5.55, 0.38, 35.73], [-3.5, 1.47, 34.47], [-1.41, -0.18, 34.47], [-6.26, 3.67, 31.98], [-4.17, 2.03, 31.97], [-2.14, 3.14, 30.71], [-0.05, 1.5, 30.76], [-7.71, 1.99, 28.13], [-5.51, 0.36, 28.17], [-3.07, 1.11, 27.55], [-1.11, -0.38, 26.95], [-8.62, 0.04, 46.34], [-6.76, -1.45, 47.18], [-4.89, -0.2, 45.82], [-2.74, 9.15, 45.7], [-10.37, -1.32, 43.19], [-8.28, -2.95, 43.27], [-6.26, -1.84, 41.98], [-4.18, 7.53, 41.99], [-9.03, 0.36, 39.49], [-6.94, -1.27, 39.49], [-4.88, -0.18, 38.23], [-2.79, 9.18, 38.23], [-10.41, -1.29, 35.73], [-8.32, -2.92, 35.73], [-6.26, -1.84, 34.47], [-4.18, 7.53, 34.47], [-9.03, 0.36, 31.98], [-6.94, -1.27, 31.97], [-4.9, -0.17, 30.72], [-2.81, 9.2, 30.75], [-10.48, -1.31, 28.14], [-8.27, -2.93, 28.2], [-5.87, -2.14, 27.53], [-3.94, 7.39, 26.82]], "largest_force_eV_per_A": 0.02}, "run_times": ["structure search with the learned potential PET-MAD and D3 (240 atoms): 692 s on 16 vCPUs (AMD EPYC).", "r²SCAN+rVV10 potentials and edges of a bulk crystal in our DFT code, 2 runs (4 to 6 atoms): 4 to 6 s each on 16 vCPUs (AMD EPYC).", "HSE06 band edges of a bulk crystal in our DFT code, 2 runs (4 to 6 atoms): 7 to 26 s each on 16 vCPUs (AMD EPYC, Intel Xeon).", "r²SCAN+rVV10 relaxation of a slab in our DFT code, 3 runs (120 to 240 atoms): 77 to 645 s each on 16 vCPUs (AMD EPYC, Intel Xeon).", "r²SCAN+rVV10 single point of a slab in our DFT code, 3 runs (120 to 240 atoms): 100 to 415 s each on 16 vCPUs (AMD EPYC, Intel Xeon)."]}